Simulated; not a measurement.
{"series": "Guests in ε-TaN, on the N site", "what_changes": "the guest", "about": "These values are gathered from the members' own records, and the series may have further members that aren't given here. A pair of members is compared in the methods that have both. The methods disagree on it if two put it in opposite orders, each by more than any stated margin, and it's otherwise too close to tell if one is within that margin. Signs are counted likewise. A percentage is null where the mean size is within the margin. Agreement between methods doesn't show that they're right.", "quantities": [{"quantity": "the solution energy from the guest's element, with the replaced atom going to its own pure element, in eV", "methods_and_checks": ["Calculated in the DFT code at 0 K, at r²SCAN's structures, which began from a learned potential's search. The other methods are single points. These solution energies haven't been checked against measurements."], "members": [{"member": "Be", "note": "Its own record lists a doubt.", "r²SCAN": 5.27, "PBEsol": 5.24, "RPBE": 4.37, "optB86b-vdW": 5.17}, {"member": "Al", "note": "Its own record lists a doubt.", "r²SCAN": 9.14, "PBEsol": 9.01, "RPBE": 7.99, "optB86b-vdW": 8.83}, {"member": "Si", "note": "Its own record lists a doubt.", "r²SCAN": 6.59, "PBEsol": 6.45, "RPBE": 5.57, "optB86b-vdW": 6.43}, {"member": "Mn", "note": "Its own record lists a doubt.", "r²SCAN": 7.41, "PBEsol": 6.9, "RPBE": 6.11, "optB86b-vdW": 6.78}, {"member": "Fe", "note": "Its own record lists a doubt.", "r²SCAN": 7.0, "PBEsol": 6.37, "RPBE": 5.68, "optB86b-vdW": 6.31}, {"member": "Co", "note": "Its own record lists a doubt.", "r²SCAN": 6.66, "PBEsol": 6.37, "RPBE": 5.6, "optB86b-vdW": 6.29}, {"member": "Ni", "note": "Its own record lists a doubt.", "r²SCAN": 6.5, "PBEsol": 6.33, "RPBE": 5.54, "optB86b-vdW": 6.27}, {"member": "Cu", "note": "Its own record lists a doubt.", "r²SCAN": 7.47, "PBEsol": 7.32, "RPBE": 6.56, "optB86b-vdW": 7.28}, {"member": "Zn", "note": "Its own record lists a doubt.", "r²SCAN": 8.17, "PBEsol": 8.03, "RPBE": 7.31, "optB86b-vdW": 7.99}, {"member": "Ga", "note": "Its own record lists a doubt.", "r²SCAN": 7.92, "PBEsol": 7.82, "RPBE": 7.09, "optB86b-vdW": 7.79}, {"member": "Ge", "note": "Its own record lists a doubt.", "r²SCAN": 7.31, "PBEsol": 7.16, "RPBE": 6.43, "optB86b-vdW": 7.15}, {"member": "Ru", "note": "Its own record lists a doubt.", "r²SCAN": 7.93, "PBEsol": 8.0, "RPBE": 6.92, "optB86b-vdW": 7.83}, {"member": "Rh", "note": "Its own record lists a doubt.", "r²SCAN": 7.64, "PBEsol": 7.58, "RPBE": 6.59, "optB86b-vdW": 7.47}, {"member": "Pd", "note": "Its own record lists a doubt.", "r²SCAN": 8.23, "PBEsol": 7.93, "RPBE": 7.11, "optB86b-vdW": 7.9}, {"member": "Ag", "note": "Its own record lists a doubt.", "r²SCAN": 10.69, "PBEsol": 10.17, "RPBE": 9.48, "optB86b-vdW": 10.18}, {"member": "Cd", "note": "Its own record lists a doubt.", "r²SCAN": 12.0, "PBEsol": 11.46, "RPBE": 10.82, "optB86b-vdW": 11.43}, {"member": "In", "note": "Its own record lists a doubt.", "r²SCAN": 12.14, "PBEsol": 11.71, "RPBE": 11.04, "optB86b-vdW": 11.69}, {"member": "Sn", "note": "Its own record lists a doubt.", "r²SCAN": 11.76, "PBEsol": 11.36, "RPBE": 10.56, "optB86b-vdW": 11.31}, {"member": "Sb", "note": "Its own record lists a doubt.", "r²SCAN": 11.36, "PBEsol": 10.93, "RPBE": 10.13, "optB86b-vdW": 10.91}, {"member": "Os", "note": "Its own record lists a doubt.", "r²SCAN": 8.87, "PBEsol": 8.97, "RPBE": 7.8, "optB86b-vdW": 8.74}, {"member": "Ir", "note": "Its own record lists a doubt.", "r²SCAN": 8.23, "PBEsol": 8.24, "RPBE": 7.12, "optB86b-vdW": 8.06}, {"member": "Pt", "note": "Its own record lists a doubt.", "r²SCAN": 7.94, "PBEsol": 7.8, "RPBE": 6.83, "optB86b-vdW": 7.71}, {"member": "Au", "note": "Its own record lists a doubt.", "r²SCAN": 9.82, "PBEsol": 9.43, "RPBE": 8.61, "optB86b-vdW": 9.41}, {"member": "Bi", "note": "Its own record lists a doubt.", "r²SCAN": 13.36, "PBEsol": 12.85, "RPBE": 12.09, "optB86b-vdW": 12.81}], "agreement": {"margin": 0.05, "PBEsol against r²SCAN": {"on_each_member's_sign": {"agree": 24, "disagree": 0}, "on_each_pair's_order": {"agree": 262, "disagree": 5, "too_close_to_tell": 9}, "mean_difference": -0.249, "mean_absolute_difference_as_percent_of_the_mean_size": 3.0, "mean_absolute_difference_in_changes_between_members_as_percent_of_their_mean_size": 10.3}, "RPBE against r²SCAN": {"on_each_member's_sign": {"agree": 24, "disagree": 0}, "on_each_pair's_order": {"agree": 264, "disagree": 3, "too_close_to_tell": 9}, "mean_difference": -1.09, "mean_absolute_difference_as_percent_of_the_mean_size": 12.4, "mean_absolute_difference_in_changes_between_members_as_percent_of_their_mean_size": 7.0}, "optB86b-vdW against r²SCAN": {"on_each_member's_sign": {"agree": 24, "disagree": 0}, "on_each_pair's_order": {"agree": 265, "disagree": 4, "too_close_to_tell": 7}, "mean_difference": -0.32, "mean_absolute_difference_as_percent_of_the_mean_size": 3.7, "mean_absolute_difference_in_changes_between_members_as_percent_of_their_mean_size": 8.8}}}]}